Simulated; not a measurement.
{"formula": "Ag3SiP7", "space_group": "P2_1/m", "property": "effective masses", "method": {"name": "r²SCAN without spin–orbit coupling or phonons, as the bare bands' conductivity masses, averaged over each edge's carriers at 300 K", "program": "The DFT code and BoltzTraP2 26.3.1", "known_error": "In our tests against HSE06 with spin–orbit coupling, r²SCAN's mean masses were 8% off for the electrons of 12 semiconductors and 13% off for the holes of nine, which were mostly too light."}, "notes": ["A carrier's mass is the harmonic mean over directions.", "The distance to the next band is the least at one k-point, among the states within 0.1 eV of the edge.", "Coordinates of k are in the reciprocal axes of the conventional cell."], "values": {"electron_mass_mₑ": 0.43, "electron_masses_by_direction_mₑ": {"at 6° from the normal to the ab plane": 0.3, "along b": 0.42, "at 6° from a": 0.82}, "electron_density_of_states_mass_mₑ": 0.71, "effective_density_of_conduction_states_at_300_K_per_cm3": 1.5e+19, "conduction_bottom_at": "near k = (0.2, 0, 0.42)", "distance_to_the_next_conduction_band_eV": 0.32, "hole_mass_mₑ": 0.66, "hole_masses_by_direction_mₑ": {"along b": 0.4, "at 4° from [10−1]": 0.67, "at 5° from [101]": 1.9}, "hole_density_of_states_mass_mₑ": 1.2, "effective_density_of_valence_states_at_300_K_per_cm3": 3.1e+19, "valence_top_at": "near k = (0.39, 0, −0.61)", "distance_to_the_next_valence_band_eV": 0.18}, "structure": {"cell": {"a": 6.213, "b": 10.989, "c": 6.318, "beta": 106.93}, "sites": [["Ag", "2e", 0.0775, 0.25, 0.31], ["Ag", "4f", 0.3046, 0.6161, 0.6961], ["Si", "2e", 0.6932, 0.25, 0.9455], ["P", "2e", 0.3041, 0.25, 0.731], ["P", "4f", 0.1704, 0.0816, 0.8356], ["P", "4f", 0.1992, 0.6031, 0.2779], ["P", "4f", 0.2837, 0.0806, 0.1957]], "relaxed_in": "r²SCAN", "starting_structure": "a guess, made by putting other elements into another crystal's structure, and relaxing or resizing it with learned potentials"}, "ground_state": {"method": "r²SCAN", "program": "dft", "energy_above_hull_meV_per_atom": 23, "magnetic_order": "none"}, "notes_on_the_results": {"notes": ["The remaining notes are on the crystal's structure and ground state.", "At its size, the gap in r²SCAN is typically 20 to 40% too narrow, by our tests, and can be under half the real one."]}, "run_times": {"this_property": ["r²SCAN single point with band energies, 7 runs (22 atoms, 60 k-points): from 8 s (bands at 2 k-points) to 37 s (bands at 320 k-points) on 16 vCPUs (AMD EPYC), summing to 2.6 min.", "BoltzTraP2, band interpolation and Boltzmann transport (22 atoms, 5 bands, 820 irreducible k-points): 30 s on 4 vCPUs (AMD EPYC).", "Together these used 44 vCPU-minutes."]}}